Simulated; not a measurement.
{"formula": "Zn4P6N12Te", "space_group": "I-43m", "property": "Bader charges", "method": {"name": "r²SCAN, with Bader's analysis of the density", "program": "our DFT code", "known_error": "In our tests on over 100 crystals, our DFT code's and VASP's mean charges of an element differed by 0.01 e in the median, and by about 0.3 e at most, in perchlorates, where our DFT code's match a calculation with all the electrons."}, "notes": ["A Bader charge is not an oxidation state: in a salt it's usually smaller, and in an alloy it also counts how the atoms share the space.", "Our own script averages the atoms' charges, and gives any maximum of the density on a bond between two like atoms of a non-metal or metalloid to those atoms.", "The values leave out spin–orbit coupling.", "The remaining notes are on the crystal's structure and ground state.", "The gap in r²SCAN is typically 20 to 30% too narrow, by our tests.", "With spin–orbit coupling a gap in r²SCAN is usually too narrow, so it needn't be nearer the real one than the gap without."], "structure": {"cell": {"a": 8.3}, "sites": [["Zn", "8c", 0.1804, 0.1804, 0.1804], ["P", "12d", 0.25, 0.5, 0], ["N", "24g", 0.1423, 0.1423, 0.4172], ["Te", "2a", 0, 0, 0]], "relaxed_in": "r²SCAN", "starting_structure": "a guess, made by putting other elements into another crystal's structure, and relaxing or resizing it with learned potentials"}, "values": {"mean_charges_e": {"Zn": 1.11, "P": 3.65, "N": -2.14, "Te": -0.64}, "mean_basin_volumes_Å3": {"Zn": 11.7, "P": 3.4, "N": 15.0, "Te": 39.4}}, "ground_state": {"method": "r²SCAN", "program": "our DFT code", "energy_above_hull_meV_per_atom": 0, "magnetic_order": "none"}, "run_times": {"this_property": ["Our DFT code, r²SCAN single point with Bader charges (23 atoms, 6×6×6 k-mesh): 69 s on 4 vCPUs (AMD EPYC)."]}}